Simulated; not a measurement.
{"reaction": "HCl + SiH3OSiOSiH3 → SiHCl(OSiH3)2", "site": "SiH3OSiOSiH3 stands for a twofold Si, which is a silylene. The surface is silica.", "what": "Insertion. It breaks H–Cl, and makes H–Si and Si–Cl.", "about": "In area-selective deposition, unwanted growth often starts at a few sites or flaws of the surface that should stay bare. This is one first reaction at such a site, of a precursor, a fragment of one, an inhibitor, a co-reactant or a by-product. The second reactant is a small molecule that stands for one site of a surface, and its other groups only cap the bonds that would go on into the solid. It's free in the gas, so it lacks the solid's stiffness, crowding and neighbouring sites, and a cap that bends round and binds can set a value or a trend. Each molecule is taken as a monomer, though some dimerise, as many of Al's do. The entropies and rates are those of two free molecules, so they don't give a chance of sticking to a surface. The reaction was listed by rule, so the same pair may react faster in another way, and its molecules may never have been made. A complex may be held by a cap, and needn't be the lowest. Formulas show which atoms were joined at the start, and no multiple bonds.", "method": {"program": "PySCF 2.15.1, in Gaussian basis sets with density fitting. Elements beyond Kr have scalar-relativistic core potentials, and lighter ones no relativity.", "search": "The learned potential OrbMol-v2 searched each molecule's shapes, conformers and spins. It sought the path from random guesses with the bonds half made, and by drawing the free molecules together, and followed each saddle down on both sides. Isomers of one complex are taken to interconvert freely.", "structures": "The lowest few forms of each molecule and the lowest path's saddles were relaxed in ωB97X-D3(BJ), in def2-TZVP with def2-SVP on C and H. So were that path's intermediates, and the reactants' complex and the deepest one where the potential binds them by over 34 kJ/mol, in one whole spin. That functional also gave the harmonic vibrations (by finite differences), the dipoles, the Mayer bond orders and the Hirshfeld charges, whose free atoms are spherical, spin-restricted Hartree–Fock ones.", "energies": "Single points on those structures in def2-TZVPD, with no counterpoise correction. ωB97M-V is the main method, and each molecule has the spin that is lowest in it. Open shells are unrestricted, and so is a singlet saddle, pair's complex or molecule with a partly filled d shell, where ωB97X-D3(BJ) finds that lower. Those states were tested for stability only in that functional, from which the others start. The d⁰ molecules of Cr, Ru and Os were tested too, unless a doubt says otherwise, but are taken as open shells only where all four functionals prefer that by 8 kJ/mol or more, since exact exchange favours it. Other singlet molecules are restricted and untested. r²SCAN has no exact exchange, and usually puts barriers too low. Spin–orbit coupling is left out, but for the levels of free O, OH and halogen atoms, which are from separate first-order PBE0 runs in our DFT code.", "CCSD(T)": "On restricted Hartree–Fock orbitals with a frozen core, in def2-TZVPP, plus MP2's change on going to def2-QZVPP. It isn't extrapolated to a complete basis. Transition metals' outer s and p shells, and the d shells of Ga to Br and In to I, are correlated in these valence bases with no counterpoise correction, which overbinds their saddles and complexes (by up to 26 kJ/mol, or 39%, in a few tests in MP2).", "thermal_terms": "Ideal gases at 1 bar, of rigid rotors with unscaled harmonic vibrations, each in one conformer. The entropy of modes under about 100 cm⁻¹ is damped by Grimme's formula. All the methods share these terms.", "rates": "Transition-state theory from the free reactants over each saddle, with Eckart's tunnelling. That is in series with their meeting, as hard spheres 5 Å across, and with the products' parting, by detailed balance with such a meeting (or for a single product, with its falling apart at kT/h). They're forward rates, in the limit of high pressure, with any complex in a steady state. An error of 10 kJ/mol changes one eightfold at 300 °C. The shared entropies' error can be tenfold too, and isn't in the spread."}, "known_errors": ["Against measurements on small molecules, ωB97M-V missed three of our five marks. Its reaction enthalpies are off by 7 kJ/mol on average (8%) in 27 cases with no transition metal, which passed, and by 20 (24%) in 14 with one, which missed. Its 16 rates of abstraction are off threefold on average, which passed. Its 12 other rates are off twentyfold, and their changes between like cases by 106%, which missed. The worst are its only two of transition metals: Ti(NMe2)4 with NH3 is ten million times too slow, for no known reason, and Fe(CO)4 with H2, which changes spin, 20,000 times too fast. Its 20 activation energies are off by 7 kJ/mol (42%), which missed. In that order CCSD(T), which lacks that Ti case, is off by 6%, 16%, elevenfold, eightfold and 21%. Four more cases have no calculated rate. Nearly all the rates are of silanes and germanes, and none is of Mo, W, Ru, Rh or Ir, nor of an exchange between centres, a silylation, an addition to an oxo or a transfer of O.", "In 47 random cases with a rate, most of them small, a separate search from other random starts gave one over ten times higher in 1 (2%), by 300,000 times, and over ten times lower in 2.", "DFT refines only the potential's lowest saddle for a stage, unless that fails. ", "No site's model was checked against a measurement on a surface. So a small difference between two sites may be chance."], "molecules": {"HCl": {"spin": "singlet", "reacting_bonds": ["H–Cl 1.28 Å, order 0.99"], "dipole_D": 1.26, "symmetry_number": 1}, "SiH3OSiOSiH3": {"spin": "singlet", "dipole_D": 1.32, "symmetry_number": 2}, "SiHCl(OSiH3)2": {"spin": "singlet", "reacting_bonds": ["H–Si 1.47 Å, order 0.97", "Si–Cl 2.06 Å, order 1.12"], "charges_e": ["Si +0.50"], "dipole_D": 0.75, "symmetry_number": 1}}, "the_parted_bond_in_the_product": "H–Cl 2.90 Å, order 0.00", "reaction_enthalpy_at_298_K_kJ_mol": {"ωB97M-V": -239.3, "PW6B95-D3(BJ)": -242.7, "PBE0-D3(BJ)": -252.7, "r²SCAN-D4": -263.8, "CCSD(T)": -247.9, "range": "24.5 kJ/mol, 10% of their mean size", "signs": "agree"}, "of_which_zero_point_kJ_mol": 12.6, "reaction_entropy_at_298_K_J_mol_K": -141.6, "ωB97M-V_reaction_free_energy_at_1_bar_kJ_mol": {"100 °C": -185.7, "200 °C": -170.4, "300 °C": -155.0, "400 °C": -139.5}, "paths": [{"whole_spin": "singlet", "tries": 276, "path": "The lowest found. A lower one may exist.", "stages": [{"saddle_between": "the reactants' complex and the product, by descents in DFT", "imaginary_mode_cm-1": "1102i", "enthalpy_over_the_free_reactants_at_298_K_kJ_mol": {"ωB97M-V": 55.7, "PW6B95-D3(BJ)": 42.9, "PBE0-D3(BJ)": 27.7, "r²SCAN-D4": 10.4, "CCSD(T)": 50.8, "range": "45.3 kJ/mol, 121% of their mean size", "signs": "agree"}, "of_which_zero_point_kJ_mol": -0.1, "entropy_at_298_K_J_mol_K": -127.6, "parting": ["H–Cl 1.61 Å, order 0.39"], "forming": ["H–Si 1.63 Å, order 0.57", "Si–Cl 2.66 Å, order 0.51"], "charge_on_the_first_reactants_atoms_e": -0.17, "structure_Å": "Cl 0.00 0.00 0.00; H -1.04 0.95 -0.79; Si -1.77 2.95 2.92; H -1.19 1.75 3.57; H -0.96 4.16 3.23; H -3.16 3.15 3.38; O -1.75 2.76 1.27; Si -2.13 1.58 0.24; O -3.09 0.54 1.03; Si -3.39 -1.10 0.99; H -3.18 -1.61 -0.38; H -4.81 -1.28 1.39; H -2.49 -1.78 1.95"}]}], "rates": {"°C": [100, 200, 300, 400], "log10_rate_constant_cm3_per_molecule_and_s": {"ωB97M-V": [-20.6, -19.0, -17.9, -17.1], "PW6B95-D3(BJ)": [-18.8, -17.6, -16.7, -16.1], "PBE0-D3(BJ)": [-16.7, -15.9, -15.3, -14.9], "r²SCAN-D4": [-14.3, -14.0, -13.8, -13.6], "CCSD(T)": [-19.9, -18.4, -17.4, -16.7], "range": [6.3, 5.0, 4.1, 3.5]}, "ωB97M-V_log10_chance_per_collision": [-11.2, -9.6, -8.6, -7.8], "ωB97M-V_limited_at_300_°C_by": "a saddle", "ωB97M-V_tunnelling_factor_at_the_highest_saddle": [2.3, 1.7, 1.4, 1.3]}, "run_times": ["search over shapes, conformers and spins, with the learned potential OrbMol-v2, 3 runs (2 to 13 atoms): 10 to 80 s each on 4 vCPUs (AMD EPYC).", "ωB97X-D3(BJ) relaxations and vibrations, and single points in four functionals, in PySCF (2 atoms): 8 s on 4 vCPUs (AMD EPYC).", "ωB97X-D3(BJ) relaxations and vibrations, and single points in four functionals, in PySCF, 2 runs (11 to 13 atoms): 578 to 580 s each on 8 vCPUs (AMD EPYC).", "search for a reaction's path, with the learned potential OrbMol-v2, 2 runs (13 atoms): 221 to 320 s each on 16 vCPUs (AMD EPYC, Intel Xeon).", "ωB97X-D3(BJ) saddle search and vibrations, and single points in four functionals, in PySCF (13 atoms): 956 s on 8 vCPUs (AMD EPYC).", "CCSD(T) in a triple-zeta basis, and MP2 in that and a quadruple-zeta one, in PySCF, 2 runs (13 atoms): 956 to 1,020 s each on 16 vCPUs (AMD EPYC).", "CCSD(T) in a triple-zeta basis, and MP2 in that and a quadruple-zeta one, in PySCF (2 atoms): 4 s on 4 vCPUs (AMD EPYC).", "CCSD(T) in a triple-zeta basis, and MP2 in that and a quadruple-zeta one, in PySCF (11 atoms): 314 s on 8 vCPUs (Intel Xeon)."]}